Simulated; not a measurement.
{"material": "Cmcm KCuO₂(010) on Fm-3m GeTe(100)", "family": "junctions of semiconductors and insulators", "design": {"substrate": "GeTe Fm-3m", "film": "KCuO2", "fit": 1}, "method": "One abrupt interface between two stoichiometric slabs in vacuum, at 0 K, with the film strained to the substrate. Indices are on the axes of each space group's standard setting. Each crystal was relaxed beforehand in r²SCAN+rVV10 in VASP. The learned potential PET-MAD ranked its faces and endings, and with D3 chose the arrangement, and but for magnetic metals and some other magnets set the film's thinning and inner displacements and each slab's far face, which DFT holds as they are. r²SCAN+rVV10 in our DFT code (PAW, 480 eV, dipole correction) relaxed up to 6 Å on each side of the interface, and the same atoms of each slab alone, for up to three pairs of endings. The values are those of the pair with the highest work of separation less the cost of its two cuts, which is the potential's less what the bare slabs gain in DFT. Band edges are those of the unstrained bulk crystals in HSE06, plus any spin–orbit shift from r²SCAN in VASP, lined up by the atoms' potentials in each slab's middle, and followed to the interface along any field there.", "check_against_measurements": {"summary": "The valence offsets were compared with published measurements on 103 pairs, whatever face was measured, and the conduction offsets on 40, many of them derived from measured gaps. They were 0.91 and 0.93 eV off (root mean square). Half of the valence offsets were within 0.38 eV, but 19 missed by over 1 eV, and the worst by 3.9 eV. Sorted afterwards, those with a face that is said to be made neutral by a partly filled plane, or with a warning of a field, did no better than predicting no change, and those with a gap of over 6 eV were about 1.2 eV off. The work and the dipole are unchecked. About a fifth of the library was added after this comparison: most of its magnets, ordered alloys and semimetals, every crystal of over 24 atoms, and those with Pr, Nd or a noble gas.", "properties": {"valence offset": {"bar": "missed, with a mean error in a change of 0.92 eV, against a bar of 0.35 and 1.76 for predicting no change", "least_change_taken_as_resolved": "0.95 eV"}, "conduction offset": {"bar": "missed, with a mean error in a change of 0.70 eV, against a bar of 0.35 and 1.42 for predicting no change", "least_change_taken_as_resolved": "0.95 eV"}}}, "known_limit": "Our DFT code often warns that a k-mesh, which is shifted off Γ, lacks the crystal's symmetry. For 107 bulk crystals with that warning, the HSE06 gaps were within 0.1 eV of VASP's. Its effect on the slabs is untested.", "warnings": ["Spin–orbit coupling may close or invert GeTe's gap, which these edges don't allow for, so they may be out by a few tenths of an eV.", "Nothing tests how far the two crystals would react in time, or whether this interface could be grown. Other faces, endings or oxygen contents can give very different values."], "substrate": {"formula": "GeTe", "space_group": "Fm-3m", "lattice_lengths_A": [5.945, 5.945, 5.945], "face": "(100)", "cells_in_the_ending": 1, "outer_planes_before_relaxing": "GeTe, GeTe at 3.0 Å", "on_the_relaxed_bare_face": "each element's outermost atom lies at a depth of 0.0 Å for Te and 0.2 Å for Ge", "hse06_gap_eV": 0.28, "r2scan_rvv10_gap_without_spin_orbit_coupling_eV": 0.12, "spin_orbit_coupling_included": true, "bare_ionisation_energy_eV": 4.29, "bare_electron_affinity_eV": 4.0}, "film": {"formula": "KCuO2", "space_group": "Cmcm", "lattice_lengths_A": [4.301, 11.591, 5.406], "face": "(010)", "cells_in_the_ending": 1, "outer_planes_before_relaxing": "K, O₂ at 1.1 Å, Cu₂ at 2.3 Å", "on_the_relaxed_bare_face": "each element's outermost atom lies at a depth of 0.0 Å for K, 1.0 Å for O and 2.1 Å for Cu", "note": "The lattice lengths are the unstrained crystal's, and the bare levels the strained film's.", "hse06_gap_eV": 2.94, "r2scan_rvv10_gap_without_spin_orbit_coupling_eV": 1.23, "spin_orbit_coupling_included": true, "bare_ionisation_energy_eV": 4.2, "bare_electron_affinity_eV": 1.25}, "fit": "3 cells of KCuO₂(010) on 4 of GeTe(100), with [100] along [011], in 70.7 Å² and 160 atoms; the film is strained by +3.7% and −2.3% in the plane and −0.4% along its normal", "values": {"valence_offset_eV": -0.94, "conduction_offset_eV": 1.72, "work_of_separation_J_per_m2": 0.2, "shortest_distance_across_A": 3.47, "interface_dipole_eV": -1.03, "alignment": "straddling (type I), with the lower conduction edge in GeTe and the higher valence edge in GeTe"}, "standard_errors": {}, "definitions": {"valence_offset_eV": "The film's valence edge less the substrate's.", "conduction_offset_eV": "The film's conduction edge less the substrate's.", "work_of_separation_J_per_m2": "The energy to part the interface into two relaxed slabs, with the film still strained.", "shortest_distance_across_A": "The shortest distance between an atom of the substrate and one of the film.", "interface_dipole_eV": "How far joining raises the film's levels against the substrate's, from where a common vacuum level puts them."}, "search": ["the learned potential PET-MAD, with D3's dispersion, relaxed 32 placings, and has a work of separation of 0.26 J/m² for this one", "GeTe ends, before relaxing and in one cell of its face, in GeTe, GeTe at 3.0 Å", "KCuO₂ ends, before relaxing and in one cell of its face, in K, O₂ at 1.1 Å, Cu₂ at 2.3 Å"], "other_endings": [], "bonding": "shortest distance across 3.47 Å (K–Te, the film's atom first); contacts within 1.17 times their covalent radii and 0.7 Å of both atoms' shortest: K–Te 4.2 per nm² at 3.47–3.65 Å, K–Ge 2.8 per nm² at 3.56 Å", "structure": {"cell_A": [[4.204, 0.0, 0.0], [0.0, 16.814, 0.0], [0.0, 0.0, 60.48]], "symbols": "Ge Te Ge Te Ge Te Ge Te Ge Te Ge Te Ge Te Ge Te Ge Te Ge Te Ge Te Ge Te Ge Te Ge Te Ge Te Ge Te Ge Te Ge Te Ge Te Ge Te Ge Te Ge Te Ge Te Ge Te Ge Te Ge Te Ge Te Ge Te Ge Te Ge Te Ge Te Ge Te K O O Cu Cu O O K K O O Cu Cu O O K K O O Cu Cu O O K K O O Cu Cu O O K K O O Cu Cu O O K K O O Cu Cu O O K K O O Cu Cu O O K K O O Cu Cu O O K K O O Cu Cu O O K K O O Cu Cu O O K K O O Cu Cu O O K K O O Cu Cu O O K", "substrate_atoms": 64, "positions_from_the_learned_potential_A": [[2.1, 2.27, 7.63], [0.0, 16.69, 7.45], [4.2, 0.09, 10.29], [2.1, 2.0, 10.41], [2.1, 2.1, 13.43], [0.0, 0.0, 13.43], [0.0, 0.0, 16.4], [2.1, 2.1, 16.4], [2.1, 2.1, 19.38], [0.0, 0.0, 19.38], [0.0, 0.0, 22.35], [2.1, 2.1, 22.35], [2.02, 2.1, 25.45], [0.11, 16.81, 25.37], [4.06, 16.78, 28.12], [2.27, 2.1, 28.32], [2.1, 6.47, 7.63], [0.0, 4.08, 7.45], [4.2, 4.3, 10.29], [2.1, 6.2, 10.41], [2.1, 6.31, 13.43], [0.0, 4.2, 13.43], [0.0, 4.2, 16.4], [2.1, 6.31, 16.4], [2.1, 6.31, 19.38], [0.0, 4.2, 19.38], [0.0, 4.2, 22.35], [2.1, 6.31, 22.35], [2.02, 6.3, 25.43], [0.11, 4.19, 25.39], [4.11, 4.18, 28.17], [2.3, 6.3, 28.28], [2.1, 10.68, 7.63], [0.0, 8.29, 7.45], [4.2, 8.5, 10.29], [2.1, 10.41, 10.41], [2.1, 10.51, 13.43], [0.0, 8.41, 13.43], [4.2, 8.41, 16.4], [2.1, 10.51, 16.4], [2.1, 10.51, 19.38], [4.2, 8.41, 19.38], [0.0, 8.41, 22.35], [2.1, 10.51, 22.35], [2.02, 10.5, 25.46], [0.11, 8.41, 25.39], [4.11, 8.42, 28.17], [2.27, 10.5, 28.32], [2.1, 14.88, 7.63], [0.0, 12.49, 7.45], [4.2, 12.7, 10.29], [2.1, 14.61, 10.41], [2.1, 14.71, 13.43], [0.0, 12.61, 13.43], [0.0, 12.61, 16.4], [2.1, 14.71, 16.4], [2.1, 14.71, 19.38], [0.0, 12.61, 19.38], [0.0, 12.61, 22.35], [2.1, 14.71, 22.35], [2.03, 14.71, 25.46], [0.11, 12.61, 25.38], [4.06, 12.63, 28.12], [2.23, 14.71, 28.34], [3.02, 3.47, 53.03], [0.92, 2.1, 52.06], [0.92, 4.84, 52.06], [0.92, 0.67, 50.91], [0.92, 3.47, 50.82], [0.91, 2.03, 49.67], [0.91, 16.11, 49.67], [3.02, 0.66, 48.54], [0.91, 3.47, 47.45], [3.02, 2.09, 46.31], [3.02, 4.85, 46.31], [3.02, 0.67, 45.14], [3.02, 3.47, 45.08], [3.02, 2.04, 43.91], [3.02, 16.11, 43.91], [0.91, 0.67, 42.77], [3.02, 3.47, 41.68], [0.91, 2.09, 40.54], [0.91, 4.85, 40.54], [0.91, 0.67, 39.37], [0.91, 3.47, 39.31], [0.91, 2.04, 38.14], [0.92, 16.11, 38.14], [3.02, 0.67, 37.0], [0.91, 3.47, 35.91], [3.02, 2.1, 34.78], [3.0, 4.84, 34.79], [3.02, 0.67, 33.64], [3.0, 3.47, 33.55], [3.01, 2.04, 32.41], [3.02, 16.12, 32.41], [0.92, 0.67, 31.38], [3.02, 14.68, 53.03], [0.92, 13.31, 52.06], [0.92, 16.04, 52.06], [0.92, 11.88, 50.91], [0.92, 14.68, 50.82], [0.91, 13.24, 49.67], [0.91, 10.51, 49.67], [3.02, 11.87, 48.54], [0.91, 14.68, 47.45], [3.02, 13.3, 46.31], [3.02, 16.05, 46.31], [3.02, 11.88, 45.14], [3.02, 14.68, 45.08], [3.02, 13.25, 43.91], [3.02, 10.5, 43.91], [0.91, 11.88, 42.77], [3.02, 14.68, 41.68], [0.91, 13.3, 40.54], [0.91, 16.05, 40.54], [0.91, 11.88, 39.37], [0.91, 14.68, 39.31], [0.91, 13.25, 38.14], [0.92, 10.5, 38.14], [3.02, 11.88, 37.0], [0.92, 14.68, 35.91], [3.02, 13.32, 34.78], [3.02, 16.05, 34.78], [3.01, 11.88, 33.64], [3.02, 14.68, 33.55], [3.02, 13.24, 32.41], [3.01, 10.51, 32.42], [0.92, 11.89, 31.39], [3.02, 9.07, 53.03], [0.92, 7.71, 52.06], [0.92, 10.44, 52.06], [0.92, 6.27, 50.91], [0.92, 9.07, 50.82], [0.91, 7.64, 49.67], [0.91, 4.9, 49.67], [3.02, 6.27, 48.54], [0.91, 9.07, 47.45], [3.02, 7.7, 46.31], [3.02, 10.45, 46.31], [3.02, 6.27, 45.14], [3.02, 9.07, 45.08], [3.02, 7.65, 43.91], [3.02, 4.9, 43.91], [0.91, 6.27, 42.77], [3.02, 9.07, 41.68], [0.91, 7.7, 40.54], [0.91, 10.45, 40.54], [0.91, 6.27, 39.37], [0.91, 9.07, 39.31], [0.91, 7.65, 38.14], [0.92, 4.9, 38.14], [3.02, 6.27, 37.0], [0.9, 9.07, 35.91], [3.0, 7.71, 34.79], [3.01, 10.44, 34.79], [2.97, 6.27, 33.64], [2.99, 9.08, 33.56], [2.95, 7.64, 32.42], [2.95, 4.91, 32.41], [0.85, 6.28, 31.41]], "relaxed_positions_A": [[2.1, 2.27, 7.63], [0.0, 16.69, 7.45], [4.2, 0.09, 10.29], [2.1, 2.0, 10.41], [2.1, 2.1, 13.43], [0.0, 0.0, 13.43], [0.0, 0.0, 16.4], [2.1, 2.1, 16.4], [2.1, 2.1, 19.38], [0.0, 0.0, 19.38], [0.0, 0.0, 22.35], [2.1, 2.1, 22.35], [2.02, 2.1, 25.49], [0.08, 16.8, 25.38], [4.02, 16.79, 28.11], [2.22, 2.1, 28.32], [2.1, 6.47, 7.63], [0.0, 4.08, 7.45], [4.2, 4.3, 10.29], [2.1, 6.2, 10.41], [2.1, 6.31, 13.43], [0.0, 4.2, 13.43], [0.0, 4.2, 16.4], [2.1, 6.31, 16.4], [2.1, 6.31, 19.38], [0.0, 4.2, 19.38], [0.0, 4.2, 22.35], [2.1, 6.31, 22.35], [2.03, 6.3, 25.46], [0.09, 4.19, 25.39], [4.08, 4.18, 28.15], [2.25, 6.3, 28.27], [2.1, 10.68, 7.63], [0.0, 8.29, 7.45], [4.2, 8.5, 10.29], [2.1, 10.41, 10.41], [2.1, 10.51, 13.43], [0.0, 8.41, 13.43], [4.2, 8.41, 16.4], [2.1, 10.51, 16.4], [2.1, 10.51, 19.38], [4.2, 8.41, 19.38], [0.0, 8.41, 22.35], [2.1, 10.51, 22.35], [2.02, 10.5, 25.49], [0.09, 8.4, 25.39], [4.08, 8.42, 28.15], [2.22, 10.49, 28.32], [2.1, 14.88, 7.63], [0.0, 12.49, 7.45], [4.2, 12.7, 10.29], [2.1, 14.61, 10.41], [2.1, 14.71, 13.43], [0.0, 12.61, 13.43], [0.0, 12.61, 16.4], [2.1, 14.71, 16.4], [2.1, 14.71, 19.38], [0.0, 12.61, 19.38], [0.0, 12.61, 22.35], [2.1, 14.71, 22.35], [2.02, 14.71, 25.51], [0.08, 12.61, 25.38], [4.02, 12.63, 28.11], [2.18, 14.7, 28.36], [3.01, 3.47, 53.04], [0.91, 2.1, 52.07], [0.91, 4.84, 52.07], [0.91, 0.67, 50.92], [0.91, 3.47, 50.83], [0.91, 2.03, 49.68], [0.91, 16.12, 49.68], [3.01, 0.67, 48.55], [0.91, 3.47, 47.46], [3.01, 2.1, 46.32], [3.01, 4.85, 46.32], [3.01, 0.67, 45.15], [3.01, 3.47, 45.09], [3.01, 2.04, 43.92], [3.01, 16.11, 43.92], [0.91, 0.67, 42.78], [3.01, 3.47, 41.69], [0.91, 2.1, 40.55], [0.91, 4.85, 40.55], [0.91, 0.67, 39.38], [0.91, 3.47, 39.32], [0.91, 2.04, 38.15], [0.91, 16.11, 38.15], [3.01, 0.67, 37.01], [0.9, 3.47, 35.92], [3.01, 2.1, 34.78], [2.99, 4.84, 34.78], [3.01, 0.67, 33.63], [2.99, 3.47, 33.55], [3.0, 2.03, 32.4], [3.01, 16.12, 32.4], [0.91, 0.67, 31.42], [3.01, 14.68, 53.04], [0.91, 13.31, 52.07], [0.91, 16.05, 52.07], [0.91, 11.88, 50.92], [0.91, 14.68, 50.83], [0.91, 13.24, 49.68], [0.91, 10.51, 49.68], [3.01, 11.88, 48.55], [0.91, 14.68, 47.46], [3.01, 13.3, 46.32], [3.01, 16.06, 46.32], [3.01, 11.88, 45.15], [3.01, 14.68, 45.09], [3.01, 13.25, 43.92], [3.01, 10.5, 43.92], [0.91, 11.88, 42.78], [3.01, 14.68, 41.69], [0.91, 13.3, 40.55], [0.91, 16.06, 40.55], [0.91, 11.88, 39.38], [0.91, 14.68, 39.32], [0.91, 13.25, 38.15], [0.91, 10.5, 38.15], [3.01, 11.88, 37.01], [0.92, 14.68, 35.92], [3.02, 13.32, 34.78], [3.02, 16.05, 34.78], [3.01, 11.88, 33.63], [3.02, 14.68, 33.54], [3.01, 13.24, 32.4], [3.0, 10.51, 32.4], [0.91, 11.88, 31.42], [3.01, 9.08, 53.04], [0.91, 7.71, 52.07], [0.91, 10.44, 52.07], [0.91, 6.27, 50.92], [0.91, 9.08, 50.83], [0.91, 7.64, 49.68], [0.91, 4.91, 49.68], [3.01, 6.27, 48.55], [0.91, 9.08, 47.46], [3.01, 7.7, 46.32], [3.01, 10.45, 46.32], [3.01, 6.27, 45.15], [3.01, 9.07, 45.09], [3.01, 7.65, 43.92], [3.01, 4.9, 43.92], [0.91, 6.27, 42.78], [3.01, 9.08, 41.69], [0.91, 7.7, 40.55], [0.91, 10.45, 40.55], [0.91, 6.27, 39.38], [0.91, 9.07, 39.32], [0.91, 7.65, 38.15], [0.91, 4.9, 38.15], [3.01, 6.27, 37.01], [0.9, 9.08, 35.92], [2.99, 7.71, 34.78], [3.01, 10.44, 34.78], [2.97, 6.27, 33.63], [2.99, 9.08, 33.55], [2.95, 7.64, 32.4], [2.95, 4.91, 32.4], [0.84, 6.28, 31.44]], "largest_force_eV_per_A": 0.021}, "run_times": ["structure search with the learned potential PET-MAD and D3 (160 atoms): 402 s on 16 vCPUs (AMD EPYC).", "r²SCAN+rVV10 potentials and edges of a bulk crystal in our DFT code, 2 runs (2 to 8 atoms): 3 to 5 s each on 16 vCPUs (AMD EPYC).", "HSE06 band edges of a bulk crystal in our DFT code, 2 runs (2 to 8 atoms): 5 to 12 s each on 16 vCPUs (AMD EPYC).", "r²SCAN+rVV10 relaxation of a slab in our DFT code, 3 runs (64 to 160 atoms): 78 to 1,015 s each on 16 vCPUs (AMD EPYC).", "r²SCAN+rVV10 single point of a slab in our DFT code, 3 runs (64 to 160 atoms): 77 to 1,012 s each on 16 vCPUs (AMD EPYC, Intel Xeon)."]}